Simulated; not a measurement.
{"formula": "Nb2S9", "space_group": "P-1", "property": "orbital make-up of the electronic states", "method": {"name": "r²SCAN+rVV10, with Löwdin's projections of the states", "program": "our DFT code", "known_error": "In our tests on 61 crystals, our DFT code and VASP agreed within 0.05 eV on a centre and 1 point on a share nine times in ten, but another choice of orbitals often changes a share by 10 to 60% of itself, and typically moves a centre by 0.1 eV, or by 0.3 for an early metal's d and 0.7 for a metal's p."}, "notes": ["Our DFT code projects the states on free atoms' orbitals, made orthogonal by Löwdin's method, and our own script averages over energy, so counts and shares are approximate.", "A shell's centre is the mean energy of the middle 80% of its filled states, over all its element's atoms, and its marks are the means around their 10% and 90% points. Its count includes its share of the bonds, so a formally empty shell has one too.", "Energies are from the valence-band top, and states are counted down to −17 eV. A shell may have gaps between its marks, so its centre is a mean and needn't be a level. Weight in a distant band can pull a mark far out, and the centre too.", "The shares of the highest filled and the lowest empty state are means over any states that are degenerate with them. Those within 0.3 eV can differ, since a flatter band nearby can outweigh that state.", "The rest of the states lies in shells that aren't named, such as most elements' outer s, or in no orbital, as between the atoms. Most metals' empty p shells aren't projected on, so their neighbours' counts and shares take in part of that weight.", "The remaining notes are on the crystal's structure and ground state.", "The gap in r²SCAN+rVV10 is typically 20 to 30% too narrow, by our tests."], "structure": {"cell": {"a": 7.793, "b": 8.143, "c": 7.886, "alpha": 98.66, "beta": 91.12, "gamma": 94.31}, "sites": [["Nb", "2i", 0.0921, 0.1371, 0.1006], ["Nb", "2i", 0.4133, 0.3958, 0.3591], ["S", "2i", 0.0087, 0.5847, 0.7934], ["S", "2i", 0.0323, 0.8592, 0.1928], ["S", "2i", 0.0916, 0.3104, 0.4102], ["S", "2i", 0.1781, 0.0031, 0.8114], ["S", "2i", 0.2301, 0.4304, 0.084], ["S", "2i", 0.3503, 0.6933, 0.4632], ["S", "2i", 0.3978, 0.0927, 0.2061], ["S", "2i", 0.4258, 0.3343, 0.6635], ["S", "2i", 0.4398, 0.7371, 0.8947]], "relaxed_in": "r²SCAN+rVV10", "starting_structure": "a guess, made by putting other elements into another crystal's structure, and relaxing or resizing it with learned potentials"}, "values": {"filled_shells": {"Nb 4d": {"electrons_per_atom": 4.0, "centre_eV": -3.23, "lower_mark_eV": null, "upper_mark_eV": -0.3}, "S 3p": {"electrons_per_atom": 4.2, "centre_eV": -3.9, "lower_mark_eV": -7.2, "upper_mark_eV": -1.3}}, "shares_within_0.3_eV_of_the_valence_band_top_percent": {"Nb 4d": 68, "S 3p": 28, "the rest": 3}, "shares_within_0.3_eV_of_the_conduction_band_bottom_percent": {"S 3p": 66, "Nb 4d": 22, "the rest": 12}, "shares_of_the_highest_filled_state_percent": {"Nb 4d": 67, "S 3p": 30, "the rest": 3}, "shares_of_the_lowest_empty_state_percent": {"S 3p": 67, "Nb 4d": 21, "the rest": 12}}, "ground_state": {"method": "r²SCAN+rVV10", "program": "our DFT code", "energy_above_hull_meV_per_atom": 26, "magnetic_order": "none"}, "notes_on_the_results": {"notes": ["Part of Nb 4d lies far down, among the s bands, which pull its lower mark down to −9.9 eV, so that isn't given as a value."]}, "run_times": {"this_property": ["Our DFT code, r²SCAN+rVV10 single point with density of states (22 atoms, 48 k-points, 7×7×7 k-mesh for the density of states): 57 s on 16 vCPUs (AMD EPYC)."]}}